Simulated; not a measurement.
{"reaction": "TaCl5 + SiH2Cl2 → Ta(SiHCl2)Cl4 + HCl", "what": "Silylation in the gas: the SiHCl2 of SiH2Cl2 takes the place of Cl on Ta, and that leaves with its H.", "about": "One reaction of two uncharged molecules in the gas. The first is a precursor for atomic layer or chemical vapour deposition, a fragment of one or the product of its earlier exchanges, and the other a co-reactant, etchant, by-product or radical that it may meet. Such reactions run where doses overlap, and are only analogues of those on a surface. The reaction was listed by rule, so the same pair may react faster in another way, and its molecules may never have been made. Each is taken as a monomer, though some, such as BH3 and many of Al's, dimerise. Formulas show which atoms are joined, and no multiple bonds.", "method": {"program": "PySCF 2.15.1, in Gaussian basis sets with density fitting. Elements beyond Kr have scalar-relativistic core potentials, and lighter ones no relativity.", "search": "The learned potential OrbMol-v2 searched each molecule's shapes, conformers and spins. It sought the path from random guesses with the bonds half made, and by drawing the free molecules together, and followed each saddle down on both sides. Isomers of one complex are taken to interconvert freely.", "structures": "The lowest few forms of each molecule and the lowest path's saddles were relaxed in ωB97X-D3(BJ), in def2-TZVP with def2-SVP on C and H. So were that path's intermediates, and the reactants' complex and the deepest one where the potential binds them by over 34 kJ/mol, in one whole spin. That functional also gave the harmonic vibrations (by finite differences), the dipoles, the Mayer bond orders and the Hirshfeld charges, whose free atoms are spherical, spin-restricted Hartree–Fock ones.", "energies": "Single points on those structures in def2-TZVPD, with no counterpoise correction. ωB97M-V is the main method, and each molecule has the spin that is lowest in it. Open shells are unrestricted, and so is a singlet saddle, pair's complex or molecule with a partly filled d shell, where ωB97X-D3(BJ) finds that lower. Those states were tested for stability only in that functional, from which the others start. The d⁰ molecules of Cr, Ru and Os were tested too, unless a doubt says otherwise, but are taken as open shells only where all four functionals prefer that by 8 kJ/mol or more, since exact exchange favours it. Other singlet molecules are restricted and untested. r²SCAN has no exact exchange, and usually puts barriers too low. Spin–orbit coupling is left out, but for the levels of free O, OH and halogen atoms, which are from separate first-order PBE0 runs in our DFT code.", "CCSD(T)": "On restricted Hartree–Fock orbitals with a frozen core, in def2-TZVPP, plus MP2's change on going to def2-QZVPP. It isn't extrapolated to a complete basis. Transition metals' outer s and p shells, and the d shells of Ga to Br and In to I, are correlated in these valence bases with no counterpoise correction, which overbinds their saddles and complexes (by up to 26 kJ/mol, or 39%, in a few tests in MP2).", "thermal_terms": "Ideal gases at 1 bar, of rigid rotors with unscaled harmonic vibrations, each in one conformer. The entropy of modes under about 100 cm⁻¹ is damped by Grimme's formula. All the methods share these terms.", "rates": "Transition-state theory from the free reactants over each saddle, with Eckart's tunnelling. That is in series with their meeting, as hard spheres 5 Å across, and with the products' parting, by detailed balance with such a meeting (or for a single product, with its falling apart at kT/h). They're forward rates, in the limit of high pressure, with any complex in a steady state. An error of 10 kJ/mol changes one eightfold at 300 °C. The shared entropies' error can be tenfold too, and isn't in the spread."}, "known_errors": ["Against measurements on small molecules, ωB97M-V missed three of our five marks. Its reaction enthalpies are off by 7 kJ/mol on average (8%) in 27 cases with no transition metal, which passed, and by 20 (24%) in 14 with one, which missed. Its 16 rates of abstraction are off threefold on average, which passed. Its 12 other rates are off twentyfold, and their changes between like cases by 106%, which missed. The worst are its only two of transition metals: Ti(NMe2)4 with NH3 is ten million times too slow, for no known reason, and Fe(CO)4 with H2, which changes spin, 20,000 times too fast. Its 20 activation energies are off by 7 kJ/mol (42%), which missed. In that order CCSD(T), which lacks that Ti case, is off by 6%, 16%, elevenfold, eightfold and 21%. Four more cases have no calculated rate. Nearly all the rates are of silanes and germanes, and none is of Mo, W, Ru, Rh or Ir, nor of an exchange between centres, a silylation, an addition to an oxo or a transfer of O.", "In 47 random cases with a rate, most of them small, a separate search from other random starts gave one over ten times higher in 1 (2%), by 300,000 times, and over ten times lower in 2.", "DFT refines only the potential's lowest saddle for a stage, unless that fails. "], "molecules": {"TaCl5": {"spin": "singlet", "reacting_bonds": ["Ta–Cl 2.27 Å, order 1.22"], "charges_e": ["Ta +0.61"], "dipole_D": 0.0, "symmetry_number": 6}, "SiH2Cl2": {"spin": "singlet", "reacting_bonds": ["H–Si 1.47 Å, order 0.94"], "dipole_D": 1.23, "symmetry_number": 2}, "Ta(SiHCl2)Cl4": {"spin": "singlet", "reacting_bonds": ["Ta–Si 2.55 Å, order 0.86"], "charges_e": ["Ta +0.46"], "dipole_D": 1.02, "symmetry_number": 1}, "HCl": {"spin": "singlet", "reacting_bonds": ["H–Cl 1.28 Å, order 0.99"], "dipole_D": 1.26, "symmetry_number": 1}}, "reaction_enthalpy_at_298_K_kJ_mol": {"ωB97M-V": 112.4, "PW6B95-D3(BJ)": 107.7, "PBE0-D3(BJ)": 107.8, "r²SCAN-D4": 123.8, "CCSD(T)": 114.5, "range": "16.1 kJ/mol, 14% of their mean size", "signs": "agree"}, "of_which_zero_point_kJ_mol": -5.1, "reaction_entropy_at_298_K_J_mol_K": -10.2, "ωB97M-V_reaction_free_energy_at_1_bar_kJ_mol": {"100 °C": 116.6, "200 °C": 117.9, "300 °C": 119.1, "400 °C": 120.3}, "paths": [{"whole_spin": "singlet", "tries": 192, "path": "The lowest found. A lower one may exist.", "stages": [{"saddle_between": "the reactants' complex and the products' complex, by descents in DFT", "imaginary_mode_cm-1": "350i", "enthalpy_over_the_free_reactants_at_298_K_kJ_mol": {"ωB97M-V": 152.4, "PW6B95-D3(BJ)": 140.5, "PBE0-D3(BJ)": 129.0, "r²SCAN-D4": 138.6, "CCSD(T)": 151.2, "range": "23.4 kJ/mol, 16% of their mean size", "signs": "agree"}, "of_which_zero_point_kJ_mol": -5.1, "entropy_at_298_K_J_mol_K": -162.5, "parting": ["Ta–Cl 2.70 Å, order 0.47", "H–Si 1.97 Å, order 0.17"], "forming": ["Ta–Si 2.75 Å, order 0.72", "H–Cl 1.41 Å, order 0.62"], "charge_on_the_first_reactants_atoms_e": 0.03, "structure_Å": "Ta 0.00 0.00 0.00; Cl -2.09 0.82 -0.46; Cl 1.25 1.90 -0.19; Cl 1.66 -1.58 0.11; Cl 0.43 0.05 -2.66; Cl -0.40 -0.10 2.22; Cl -0.22 -3.80 -1.68; Si -1.29 -2.25 -0.90; H -0.30 -0.92 -1.95; H -1.70 -2.60 0.48; Cl -2.97 -2.07 -2.05"}]}], "rates": {"°C": [100, 200, 300, 400], "log10_rate_constant_cm3_per_molecule_and_s": {"ωB97M-V": [-36.3, -31.7, -28.6, -26.5], "PW6B95-D3(BJ)": [-34.6, -30.4, -27.5, -25.5], "PBE0-D3(BJ)": [-33.0, -29.1, -26.5, -24.6], "r²SCAN-D4": [-34.4, -30.1, -27.4, -25.4], "CCSD(T)": [-36.1, -31.5, -28.5, -26.4], "range": [3.3, 2.6, 2.1, 1.9]}, "ωB97M-V_log10_chance_per_collision": [-26.7, -22.1, -19.1, -17.0], "ωB97M-V_limited_at_300_°C_by": "a saddle", "ωB97M-V_tunnelling_factor_at_the_highest_saddle": [1.1, 1.1, 1.0, 1.0]}, "notes_on_the_results": {"doubts": ["In the product an atom bridges the metal and a Si (Si–Cl 2.12 Å, order 0.96), which its formula doesn't show."]}, "run_times": ["search over shapes, conformers and spins, with the learned potential OrbMol-v2, 4 runs (2 to 9 atoms): 10 to 42 s each on 4 vCPUs (AMD EPYC, Intel Xeon).", "ωB97X-D3(BJ) relaxations and vibrations, and single points in four functionals, in PySCF (6 atoms): 623 s on 8 vCPUs (AMD EPYC).", "ωB97X-D3(BJ) relaxations and vibrations, and single points in four functionals, in PySCF, 2 runs (2 to 5 atoms): 8 to 66 s each on 4 vCPUs (AMD EPYC).", "ωB97X-D3(BJ) relaxations and vibrations, and single points in four functionals, in PySCF (9 atoms): 516 s on 16 vCPUs (AMD EPYC).", "search for a reaction's path, with the learned potential OrbMol-v2, 2 runs (11 atoms): 260 to 365 s each on 16 vCPUs (AMD EPYC).", "ωB97X-D3(BJ) saddle search and vibrations, and single points in four functionals, in PySCF (11 atoms): 2,573 s on 16 vCPUs (AMD EPYC).", "CCSD(T) in a triple-zeta basis, and MP2 in that and a quadruple-zeta one, in PySCF (11 atoms): 4,144 s on 32 vCPUs (Intel Xeon).", "CCSD(T) in a triple-zeta basis, and MP2 in that and a quadruple-zeta one, in PySCF, 2 runs (6 to 9 atoms): 460 to 2,304 s each on 16 vCPUs (AMD EPYC).", "CCSD(T) in a triple-zeta basis, and MP2 in that and a quadruple-zeta one, in PySCF, 2 runs (2 to 5 atoms): 4 to 63 s each on 4 vCPUs (AMD EPYC)."]}